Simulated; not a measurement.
{"series": "Single impacts of an atom at 5 eV on fluorinated monoclinic HfO₂(-111), with 18.3 F per nm², along the normal, aimed at point 1 of an evenly scattered sequence", "what_changes": "the projectile", "about": "These values are gathered from the members' own records, and the series may have further members that aren't given here. A pair of members is compared in the methods that have both. The methods disagree on it if two put it in opposite orders, each by more than any stated margin, and it's otherwise too close to tell if one is within that margin. Signs are counted likewise. A percentage is null where the mean size is within the margin. Agreement between methods doesn't show that they're right.", "quantities": [{"quantity": "the share of its energy that the projectile takes away, in %", "methods_and_checks": ["Each value is from one trajectory of a neutral atom into a slab at rest, by Born–Oppenheimer dynamics in VASP in the functional that is named. It hasn't been checked against measurements. The periodic cells are small, which can change what leaves and the damage. Such cells were tested against much larger ones with Ar, on a learned potential. Where either cell lost an atom off its top, both lost as many in about 70%. The counts of broken bonds differed by 28% of their mean. Bonds are judged by distance."], "members": [{"member": "H", "note": "In r²SCAN: The H stays, and once relaxed lies 1.9 Å beneath the host's top, bonded to 1 O (1.01 Å). Nothing leaves within 239 fs. Once relaxed, atoms of the slab that have moved by over 1 Å: none. The furthest move is 0.75 Å. Bonds between its remaining atoms that are broken: 1 Hf–F. New ones: none.", "r²SCAN": 0.0}, {"member": "O", "note": "In r²SCAN: The O stays, and once relaxed lies 0.9 Å above the host's top, bonded to 3 Hf and 1 O (1.48 to 2.92 Å). Nothing leaves within 323 fs. Once relaxed, atoms of the slab that have moved by over 1 Å: none. The furthest move is 0.70 Å. Bonds between its remaining atoms that are broken: 2 Hf–O. New ones: none. Its own record lists a doubt.", "r²SCAN": 0.0, "PBEsol": 0.0}, {"member": "F", "note": "In r²SCAN: The F stays, and once relaxed lies 1.1 Å above the host's top, bonded to 2 Hf (2.09 to 2.12 Å). Nothing leaves within 238 fs. Once relaxed, the slab's remaining atoms are within 0.9 Å of their places, and no bond between them is broken or new. Its own record lists a doubt.", "r²SCAN": 0.0}, {"member": "Cl", "note": "In r²SCAN: The Cl is reflected, and keeps 0.34 eV (6.8% of its energy). Nothing else leaves within 394 fs. Once relaxed, atoms of the slab that have moved by over 1 Å: none. The furthest move is 0.51 Å. Bonds between its remaining atoms that are broken: 1 Hf–F. New ones: none. That is only a rearrangement, within 0.2 eV of the untouched slab's energy. Its own record lists a doubt.", "r²SCAN": 6.8}]}, {"quantity": "the projectile's greatest depth beneath the host's highest atom, in Å", "methods_and_checks": ["Each value is from one trajectory of a neutral atom into a slab at rest, by Born–Oppenheimer dynamics in VASP in the functional that is named. It hasn't been checked against measurements."], "members": [{"member": "H", "r²SCAN": 2.94}, {"member": "O", "note": "Its own record lists a doubt.", "r²SCAN": -0.15, "PBEsol": -0.43}, {"member": "F", "note": "Its own record lists a doubt.", "r²SCAN": -0.58}, {"member": "Cl", "note": "Its own record lists a doubt.", "r²SCAN": -1.28}]}, {"quantity": "the greatest kinetic energy of any of the slab's atoms, in eV", "methods_and_checks": ["Each value is from one trajectory of a neutral atom into a slab at rest, by Born–Oppenheimer dynamics in VASP in the functional that is named. It hasn't been checked against measurements."], "members": [{"member": "H", "r²SCAN": 0.31}, {"member": "O", "note": "Its own record lists a doubt.", "r²SCAN": 1.29, "PBEsol": 0.99}, {"member": "F", "note": "Its own record lists a doubt.", "r²SCAN": 1.41}, {"member": "Cl", "note": "Its own record lists a doubt.", "r²SCAN": 1.13}]}, {"quantity": "the potential energy at the step with the greatest force on the projectile, in eV", "methods_and_checks": ["Single points in VASP on structures from one r²SCAN trajectory for each member, counted from the slab at rest and the projectile far away. All the methods share those structures, and what an impact leaves is partly chance, so their agreement doesn't make a jump between members a trend. No such energy has been checked against a measurement."], "members": [{"member": "H", "r²SCAN": 3.24, "r²SCAN+rVV10": 3.18, "PBEsol": 2.87, "RPBE": 3.46}, {"member": "O", "note": "Its own record lists a doubt.", "r²SCAN": 2.62, "r²SCAN+rVV10": 2.44, "PBEsol": 1.65, "RPBE": 3.21}, {"member": "F", "note": "Its own record lists a doubt.", "r²SCAN": 1.18, "r²SCAN+rVV10": 1.08, "PBEsol": 0.8, "RPBE": 1.47}, {"member": "Cl", "note": "Its own record lists a doubt.", "r²SCAN": 1.43, "r²SCAN+rVV10": 1.25, "PBEsol": 1.13, "RPBE": 1.89, "HSE06": 1.55}], "agreement": {"margin": 0.2, "all methods": {"on_each_member's_sign": {"agree": 4, "disagree": 0}, "on_each_pair's_order": {"agree": 5, "disagree": 0, "too_close_to_tell": 1}}, "r²SCAN+rVV10 against r²SCAN": {"on_each_member's_sign": {"agree": 4, "disagree": 0}, "on_each_pair's_order": {"agree": 5, "disagree": 0, "too_close_to_tell": 1}, "mean_difference": -0.13, "mean_absolute_difference_as_percent_of_the_mean_size": 6.1, "mean_absolute_difference_in_changes_between_members_as_percent_of_their_mean_size": 6.0}, "PBEsol against r²SCAN": {"on_each_member's_sign": {"agree": 4, "disagree": 0}, "on_each_pair's_order": {"agree": 6, "disagree": 0}, "mean_difference": -0.505, "mean_absolute_difference_as_percent_of_the_mean_size": 23.8, "mean_absolute_difference_in_changes_between_members_as_percent_of_their_mean_size": 27.4}, "RPBE against r²SCAN": {"on_each_member's_sign": {"agree": 4, "disagree": 0}, "on_each_pair's_order": {"agree": 6, "disagree": 0}, "mean_difference": 0.39, "mean_absolute_difference_as_percent_of_the_mean_size": 18.4, "mean_absolute_difference_in_changes_between_members_as_percent_of_their_mean_size": 17.4}}}, {"quantity": "the lasting energy of the relaxed slab and of all that left it, in eV", "methods_and_checks": ["Single points in VASP on structures from one r²SCAN trajectory for each member, counted from the slab at rest and the projectile far away. All the methods share those structures, and what an impact leaves is partly chance, so their agreement doesn't make a jump between members a trend. No such energy has been checked against a measurement. The periodic cells are small, which can change what leaves and the damage. Such cells were tested against much larger ones with Ar, on a learned potential. Where either cell lost an atom off its top, both lost as many in about 70%. The counts of broken bonds differed by 28% of their mean. Bonds are judged by distance."], "members": [{"member": "H", "r²SCAN": -0.02, "r²SCAN+rVV10": -0.04, "PBEsol": -0.31, "RPBE": -0.09}, {"member": "O", "note": "Its own record lists a doubt.", "r²SCAN": -1.24, "r²SCAN+rVV10": -1.32, "PBEsol": -1.96, "RPBE": -1.15}, {"member": "F", "note": "Its own record lists a doubt.", "r²SCAN": -1.0, "r²SCAN+rVV10": -1.14, "PBEsol": -1.32, "RPBE": -0.6}, {"member": "Cl", "note": "Its own record lists a doubt.", "r²SCAN": 0.06, "r²SCAN+rVV10": 0.08, "PBEsol": 0.04, "RPBE": -0.07}], "agreement": {"margin": 0.3, "all methods": {"on_each_member's_sign": {"agree": 2, "disagree": 0, "too_close_to_tell": 2}, "on_each_pair's_order": {"agree": 4, "disagree": 0, "too_close_to_tell": 2}}, "r²SCAN+rVV10 against r²SCAN": {"on_each_member's_sign": {"agree": 2, "disagree": 0, "too_close_to_tell": 2}, "on_each_pair's_order": {"agree": 4, "disagree": 0, "too_close_to_tell": 2}, "mean_difference": -0.055, "mean_absolute_difference_as_percent_of_the_mean_size": 11.2, "mean_absolute_difference_in_changes_between_members_as_percent_of_their_mean_size": 11.1}, "PBEsol against r²SCAN": {"on_each_member's_sign": {"agree": 2, "disagree": 0, "too_close_to_tell": 2}, "on_each_pair's_order": {"agree": 4, "disagree": 0, "too_close_to_tell": 2}, "mean_difference": -0.338, "mean_absolute_difference_as_percent_of_the_mean_size": 58.2, "mean_absolute_difference_in_changes_between_members_as_percent_of_their_mean_size": 43.6}, "RPBE against r²SCAN": {"on_each_member's_sign": {"agree": 2, "disagree": 0, "too_close_to_tell": 2}, "on_each_pair's_order": {"agree": 4, "disagree": 0, "too_close_to_tell": 2}, "mean_difference": 0.0725, "mean_absolute_difference_as_percent_of_the_mean_size": 29.7, "mean_absolute_difference_in_changes_between_members_as_percent_of_their_mean_size": 35.9}}}]}